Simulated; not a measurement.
{"formula": "CsCuPuSe3", "space_group": "Cmcm", "property": "orbital make-up of the electronic states", "method": {"name": "r²SCAN+rVV10, with Löwdin's projections of the states", "program": "our DFT code", "known_error": "In our tests on 61 crystals, our DFT code and VASP agreed within 0.05 eV on a centre and 1 point on a share nine times in ten, but another choice of orbitals often changes a share by 10 to 60% of itself, and typically moves a centre by 0.1 eV, or by 0.3 for an early metal's d and 0.7 for a metal's p."}, "notes": ["Our DFT code projects the states on free atoms' orbitals, made orthogonal by Löwdin's method, and our own script averages over energy, so counts and shares are approximate.", "A shell's centre is the mean energy of the middle 80% of its filled states, over all its element's atoms, and its marks are the means around their 10% and 90% points. Its count includes its share of the bonds, so a formally empty shell has one too.", "Energies are from the valence-band top, and states are counted down to −12 eV, or −17 for Cs 5p, Pu 6d and Se 4p. A shell may have gaps between its marks, so its centre is a mean and needn't be a level. Weight in a distant band can pull a mark far out, and the centre too.", "In reality the 5f states of Pu are much changed by spin–orbit coupling and by correlation, which are left out, so their figures are only a rough guide.", "The shares of the highest filled and the lowest empty state are means over any states that are degenerate with them. Those within 0.3 eV can differ, since a flatter band nearby can outweigh that state.", "The rest of the states lies in shells that aren't named, such as most elements' outer s, or in no orbital, as between the atoms. Most metals' empty p shells aren't projected on, so their neighbours' counts and shares take in part of that weight.", "The empty d shell of Cs isn't projected on, so the other atoms' shares take in part of that weight.", "The d shell of Pu is wide enough to take in part of the neighbours' states, so its weight in the filled states can be too high.", "These states are calculated without spin–orbit coupling, which would split Cs 5p and Se 4p.", "The remaining notes are on the crystal's structure and ground state.", "A partly filled 5f shell has several states in r²SCAN, and a calculation can end in one that is up to 0.1 eV per atom above the lowest, with another gap and another ranking of the magnetic orders.", "r²SCAN puts the filled 5f levels of plutonium too high and the empty ones too low, so the real gap may be much wider than r²SCAN's.", "r²SCAN+rVV10 can choose the wrong magnetic order, or give one to a crystal that really has none."], "caution": "The crystal's structure or ground state is in some doubt; see the notes after the results.", "structure": {"cell": {"a": 4.14, "b": 15.605, "c": 10.691}, "sites": [["Cs", "4c", 0, 0.2582, 0.25], ["Cu", "4c", 0, 0.5355, 0.25], ["Pu", "4a", 0, 0, 0], ["Se", "4c", 0, 0.9454, 0.25], ["Se", "8f", 0, 0.3829, 0.5583]], "relaxed_in": "r²SCAN+rVV10", "starting_structure": "a guess, made by putting other elements into another crystal's structure, and relaxing or resizing it with learned potentials"}, "values": {"filled_shells": {"Cs 5p": {"electrons_per_atom": 6.0, "centre_eV": -8.38, "lower_mark_eV": -8.7, "upper_mark_eV": -8.1}, "Cu 3d": {"electrons_per_atom": 9.7, "centre_eV": -2.04, "lower_mark_eV": -3.2, "upper_mark_eV": -0.7}, "Pu 6d": {"electrons_per_atom": 2.5, "centre_eV": null, "lower_mark_eV": null, "upper_mark_eV": -1.2}, "Pu 5f": {"electrons_per_atom": 5.1, "centre_eV": -1.38, "lower_mark_eV": -2.4, "upper_mark_eV": -0.5}, "Se 4p": {"electrons_per_atom": 4.6, "centre_eV": -2.44, "lower_mark_eV": -4.0, "upper_mark_eV": -0.7}}, "shares_within_0.3_eV_of_the_valence_band_top_percent": {"Pu 5f": 56, "Se 4p": 26, "Cu 3d": 14, "Pu 6d": 2, "the rest": 2}, "shares_within_0.3_eV_of_the_conduction_band_bottom_percent": {"Pu 5f": 83, "Se 4p": 11, "Cu 3d": 3, "Pu 6d": 2, "the rest": 2}, "shares_of_the_highest_filled_state_percent": {"Pu 5f": 76, "Se 4p": 13, "Cu 3d": 10, "the rest": 1}, "shares_of_the_lowest_empty_state_percent": {"Pu 5f": 99, "the rest": 1}}, "ground_state": {"method": "r²SCAN+rVV10", "program": "our DFT code", "energy_above_hull_meV_per_atom": 0, "magnetic_order": "antiferromagnetic", "kind_of_order_is_decided_in_this_method": false}, "notes_on_the_results": {"notes": ["Part of Pu 6d lies far down, among the s bands, which pull its lower mark down to −12.6 eV, and can pull its centre too, which comes out at −4.44 eV, so neither is given as a value.", "The highest energy at which Cs 5p holds most of the states is −8.06 eV, and the next band begins 2.95 eV above that.", "The remaining notes are on the crystal's structure and ground state.", "The ground state's moments on plutonium are the spins alone, without the orbital moments that spin–orbit coupling brings. The real moments on plutonium, and their order, may be quite different, or they may vanish.", "The magnetic order is undecided, since the lowest states are too close to rank with confidence.", "The ground state's band edges weren't searched for again with spin–orbit coupling, so its gap with that may be too wide."]}, "run_times": {"this_property": ["Our DFT code, r²SCAN+rVV10 single point with density of states (24 atoms, 63 k-points, 336-point k-mesh for the density of states, spin-polarised): 25 min on 16 vCPUs (Intel Xeon)."]}}